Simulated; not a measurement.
{"property": "cleavage with guests", "host": "Rh", "host_structure": "fcc", "plane": "(1 1 1)", "guest": "Pt on Rh sites", "coverage": "4.0 per nm², which is 1 in 4 of the plane's own cells", "series": ["The cleavage of fcc Rh on (1 1 1), with guests on Rh sites, 1 in 4 cells", "The cleavage of fcc Rh on (1 1 1), with Pt on Rh sites"], "definition": "The guests lie in an ordered sheet at the cut. The work of separation is the energy to part the crystal at a cut, per unit area, and so is the sum of the two new faces' energies. The rigid one moves the two sides apart with no atom relaxed, and the traction is its slope with the opening. The relaxed work's change for each guest is the guest's energy on the new face less that in the crystal, which is the segregation energy in Rice and Wang's theory of embrittlement. A negative one weakens the crystal. The number of guests is fixed, as in a fast fracture, and every cell is neutral. The relaxed work takes them from their lowest form in the crystal to their lowest on a face, and the rigid one parts the crystal as it has relaxed around them. The rigid values are those of one cut. The cut one layer further along, or one that leaves the guests on the other half, can be weaker. Other defects of the same atoms in the crystal, such as an interstitial guest beside a vacancy, weren't searched, and may be lower. The z axis is the plane's normal, so a slab's upper face is (1 1 1).", "method": "r²SCAN in VASP 6.6.1 (a patched build), on 28 sites that are 15.4 Å thick, in a cell of 5.37 × 5.37 Å at 60°, with about 12.5 Å of vacuum once they're apart. The learned potential PET-MAD ranked the plane's cuts, of which r²SCAN's lowest was taken, and searched the clean faces for a reconstruction in this cell. It then relaxed the guest from the faces' outermost Rh sites, and from each sort of Rh site in the crystal, in 22 relaxations. r²SCAN relaxed the lowest forms, and every value and structure here is DFT's. In the crystal the plane's lattice and the cell's lean were held, and its height relaxed on the coarser mesh, so the traction at no opening isn't quite zero. Moments were tried with the guest in the crystal and on a face. In the guest's relaxations, the host's own atoms were given moments only on a face whose clean form has some. Proposed forms in which a layer peels off, or a whole dense plane of a clean face slides onto other sites, were left out, since in a metastable crystal they begin another phase. The slab's middle, with 4 of its atoms, was held as in the crystal. The rest was relaxed on 25 k-points, and the energy is on 75 k-points, with Methfessel–Paxton smearing of 0.16 eV and, where its faces differ, a dipole correction. A relaxation had that only if the slab has a gap and its two vacuum levels differ by over 1 eV. The closed cell has the same points in the plane, and its cut was opened by lengthening its third vector, with fewer points along that as it opens, which can move the curve's tail by up to 3% of the work. All values are from plane waves to 600 eV and the PAW datasets Rh_sv_GW and Pt_sv_GW. Stresses were corrected for the basis's Pulay stress. Moments, parallel on each face, were tried on any d elements among the atoms that lose bonds. A magnetic state is given if it's over 4 meV lower, so where moments are just setting in, a traction can be too high by a few per cent of the peak. PBEsol, RPBE and r²SCAN+rVV10 repeated the key energies, and the traction at r²SCAN's peak, as single points on its structures, strained to their own lattices, but for r²SCAN+rVV10, which is on r²SCAN's. The other functionals had the starting moments of r²SCAN's magnetic states, and tried no others. Bader's charges are from critic2. Neighbours are listed out to 3.28 Å, or to 1.22 times the nearest one's distance if that is more, and gaps are those on the k-mesh. There is no spin–orbit coupling, zero-point motion or temperature.", "known_errors": "On the cases calculated so far, the main method missed its check against published measurements, most of them taken from abstracts or at second hand: against solutes' measured enthalpies of segregation to elements' surfaces, the sign was right in 63 of 69. The size was off by 85% (0.33 eV) at the median of 30, and typically 1.7 times the measured one, and the order was right in 87% of the pairs whose measurements differ by over 30%. In a few tests, a finer k-mesh, a thicker slab or single points in a second code, our DFT code, moved a guest's change in the relaxed work by about 0.01 eV, or under 1% of its cell's work. A harder search of 9 random cases moved none by over 0.01 eV. Those forms are included, but a face, or a guest on a site, may have a lower one too. The changes in the rigid work and the traction depend far more on the guest's form, and on how it lies to the cut: with N in AlN, two equally low forms give the first as 0.0 and −1.0 eV. ", "doubts": ["Some of these results are doubtful; see the notes after them."], "change_in_the_relaxed_work_eV_per_guest": {"r2SCAN": -0.37, "PBEsol": -0.37, "RPBE": -0.35, "r2SCAN+rVV10": -0.37}, "agreement_on_that_change": "The methods agree on the sign. They span 0.02 eV, or 5% of their mean size.", "change_in_the_relaxed_work_percent": {"r2SCAN": -5.2, "PBEsol": -4.9, "RPBE": -5.9, "r2SCAN+rVV10": -4.5}, "change_in_the_rigid_work_eV_per_guest": {"r2SCAN": -0.38, "PBEsol": -0.36, "RPBE": -0.34, "r2SCAN+rVV10": -0.38}, "change_in_the_peak_traction_percent": {"r2SCAN": -3.8, "PBEsol": -3.4, "RPBE": -3.7, "r2SCAN+rVV10": -3.4}, "agreement_on_the_traction's_change": "The methods agree on the sign. They span 0.4 percentage points, or 11% of their mean size.", "relaxed_work_of_separation_J_per_m2": {"with_guests": {"r2SCAN": 4.3, "PBEsol": 4.67, "RPBE": 3.44, "r2SCAN+rVV10": 5.08}, "clean": {"r2SCAN": 4.54, "PBEsol": 4.91, "RPBE": 3.65, "r2SCAN+rVV10": 5.32}}, "peak_traction_GPa": {"with_guests": {"r2SCAN": 33.2, "PBEsol": 36.6, "RPBE": 28.7, "r2SCAN+rVV10": 35.8}, "clean": {"r2SCAN": 34.5, "PBEsol": 37.8, "RPBE": 29.8, "r2SCAN+rVV10": 37.1}}, "cut": {"bonds_broken_in_the_cell": "12 Rh–Rh of 2.69 Å", "outermost_atoms": "4 Rh on both faces", "gap_between_its_atomic_planes_ang": 2.19}, "perfect_crystal_r2SCAN": {"space_group": "Fm-3m (225)", "conventional_cell_to_which_the_indices_refer": {"a_ang": 3.8}, "atoms": [{"element": "Rh", "neighbours_ang": "12 Rh at 2.687", "bader_charge_e": 0.0}]}, "guest_in_the_crystal_r2SCAN": {"distance_from_the_cut's_middle_ang": 1.11, "neighbours_ang": "6 Rh at 2.687, 6 Rh at 2.717", "bader_charge_e": -0.3, "expansion_along_the_normal_on_the_coarser_mesh_ang": 0.07, "that_on_the_finer_mesh_estimated_from_its_remaining_stress_ang": 0.03, "starts_on_the_coarser_mesh": [{"start": "one of the search's", "ended": "as the one given"}], "structure": {"cell_ang": [[5.374, 0.0, 0.0], [2.687, 4.654, 0.0], [-2.687, -1.551, 15.425]], "atoms_ang": ["Rh 1.344 0.776 1.110", "Rh 2.687 1.551 3.314", "Rh 4.031 2.327 5.511", "Rh 5.374 3.103 7.711", "Rh 6.718 3.879 9.914", "Rh 8.055 4.651 12.097", "Rh 2.681 3.106 1.124", "Rh 4.031 3.879 3.314", "Rh 5.374 4.654 5.511", "Rh 6.718 5.430 7.711", "Rh 8.061 6.206 9.907", "Rh 9.405 6.988 12.097", "Rh 10.749 7.757 14.323", "Rh 4.031 0.769 1.124", "Rh 5.375 1.551 3.314", "Rh 6.718 2.327 5.511", "Rh 8.061 3.103 7.711", "Rh 9.405 3.878 9.907", "Rh 10.755 4.651 12.097", "Rh 12.092 5.430 14.323", "Rh 5.380 3.106 1.124", "Rh 6.718 3.879 3.308", "Rh 8.061 4.654 5.511", "Rh 9.405 5.430 7.710", "Rh 10.749 6.206 9.907", "Rh 12.092 6.981 12.111", "Rh 13.436 7.757 14.323", "Pt 9.405 5.430 14.323"]}}, "guest_on_a_face_r2SCAN": {"face": "upper", "height_over_the_host's_outermost_atom_ang": 0.07, "neighbours_ang": "6 Rh at 2.688, 3 Rh at 2.728", "bader_charge_e": -0.35, "work_function_eV": {"upper_face": 5.25, "lower_face": 5.13}, "starts_on_the_coarser_mesh": [{"start": "one of the search's", "ended": "as the one given"}], "structure": {"cell_ang": [[5.374, 0.0, 0.0], [2.687, 4.654, 0.0], [0.0, 0.0, 25.7]], "atoms_ang": ["Rh 1.344 0.776 6.293", "Rh 2.687 1.551 8.439", "Rh 4.031 2.327 10.615", "Rh 5.374 3.103 12.832", "Rh 6.718 3.878 15.050", "Rh 8.057 4.652 17.208", "Rh 2.687 3.103 6.294", "Rh 4.031 3.878 8.439", "Rh 5.374 4.654 10.617", "Rh 6.718 5.430 12.832", "Rh 8.062 6.205 15.045", "Rh 9.405 6.987 17.208", "Rh 10.750 7.756 19.378", "Rh 4.031 0.776 6.294", "Rh 5.374 1.551 8.439", "Rh 6.718 2.327 10.617", "Rh 8.061 3.103 12.832", "Rh 9.405 3.879 15.045", "Rh 10.753 4.652 17.208", "Rh 12.092 5.431 19.378", "Rh 5.374 3.103 6.294", "Rh 6.718 3.878 8.441", "Rh 8.061 4.654 10.617", "Rh 9.405 5.430 12.832", "Rh 10.748 6.205 15.045", "Rh 12.092 6.981 17.216", "Rh 13.435 7.756 19.378", "Pt 9.405 5.430 19.448"]}}, "clean_slab_r2SCAN": {"work_function_eV": 5.12, "largest_move_from_the_crystal's_sites_ang": 0.05}, "rigid_opening_with_guests_r2SCAN": {"columns": ["opening_ang", "energy_J_per_m2", "traction_GPa", "largest_moment_muB"], "rows": ["0 | 0.0 | 1.34 | –", "0.25 | 0.442 | 28.7 | –", "0.45 | 1.079 | 33.2 | –", "0.65 | 1.727 | 31.0 | –", "0.9 | 2.432 | 25.3 | –", "1.4 | 3.396 | 13.8 | 0.42", "2.2 | 4.059 | 4.42 | 0.54", "apart | 4.349 | – | 0.53"]}, "rigid_opening_clean_r2SCAN": {"columns": ["opening_ang", "energy_J_per_m2", "traction_GPa"], "rows": ["0 | 0.0 | 0.17", "0.25 | 0.437 | 29.2", "0.45 | 1.093 | 34.5", "0.65 | 1.77 | 32.6", "0.9 | 2.513 | 26.8", "1.4 | 3.545 | 15.1", "2.2 | 4.276 | 4.88", "apart | 4.594 | –"]}, "notes_on_the_results": {"doubts": ["From either of two starts, a single point for PBEsol's value kept under half the moments of the state that it repeats, so it may be another magnetic state's.", "From either of two starts, a single point for RPBE's value kept under half the moments of the state that it repeats, so it may be another magnetic state's.", "r²SCAN gave the host's atoms at the faces moments of up to 0.53 μB, though the crystal isn't a magnet. It tends to overstate metals' magnetism."]}, "run_times": ["r²SCAN relaxation of the crystal, in VASP (1 atoms): 168 s on 16 vCPUs (AMD EPYC).", "a search of cuts and their faces on the learned potential PET-MAD (7 atoms): 60 s on 16 vCPUs (Intel Xeon).", "r²SCAN relaxation of a slab, in VASP (7 atoms): 399 s on 16 vCPUs (AMD EPYC).", "r²SCAN trial of moments, in VASP (7 atoms): 632 s on 16 vCPUs (AMD EPYC).", "r²SCAN relaxation of a slab, from a shake, in VASP (7 atoms): 745 s on 16 vCPUs (AMD EPYC).", "a search of faces in a wider cell on the learned potential PET-MAD (28 atoms): 215 s on 16 vCPUs (AMD EPYC).", "r²SCAN relaxation of a slab, in VASP, 2 runs (28 atoms): 482 to 1,618 s each on 32 vCPUs (AMD EPYC).", "r²SCAN trial of moments, in VASP, 3 runs (28 atoms): 1,344 to 1,648 s each on 32 vCPUs (AMD EPYC, Intel Xeon).", "r²SCAN relaxation of a slab, from a shake, in VASP (28 atoms): 6,677 s on 32 vCPUs (AMD EPYC).", "a search of a guest's sites on the learned potential PET-MAD (28 atoms): 107 s on 16 vCPUs (Intel Xeon).", "r²SCAN single point of the closed cell, in VASP, 3 runs (28 atoms): 384 to 885 s each on 32 vCPUs (AMD EPYC, Intel Xeon).", "r²SCAN single point of a slab, in VASP, 4 runs (28 atoms): 1,255 to 4,501 s each on 32 vCPUs (AMD EPYC, Intel Xeon).", "r²SCAN single point of a partly opened cut, in VASP, 12 runs (28 atoms): 842 to 5,436 s each on 32 vCPUs (AMD EPYC, Intel Xeon).", "PBEsol relaxation of the crystal, in VASP (1 atoms): 27 s on 16 vCPUs (AMD EPYC).", "PBEsol single point of the closed cell, in VASP, 2 runs (28 atoms): 501 to 537 s each on 32 vCPUs (AMD EPYC).", "PBEsol single point of a slab, in VASP, 5 runs (28 atoms): 475 to 3,024 s each on 32 vCPUs (AMD EPYC).", "PBEsol single point of a partly opened cut, in VASP, 2 runs (28 atoms): 564 to 627 s each on 32 vCPUs (AMD EPYC).", "RPBE relaxation of the crystal, in VASP (1 atoms): 35 s on 16 vCPUs (AMD EPYC).", "RPBE single point of the closed cell, in VASP, 2 runs (28 atoms): 401 to 734 s each on 32 vCPUs (AMD EPYC, Intel Xeon).", "RPBE single point of a slab, in VASP, 5 runs (28 atoms): 646 to 2,234 s each on 32 vCPUs (AMD EPYC, Intel Xeon).", "RPBE single point of a partly opened cut, in VASP, 2 runs (28 atoms): 682 to 758 s each on 32 vCPUs (AMD EPYC).", "r²SCAN+rVV10 single point of the closed cell, in VASP, 2 runs (28 atoms): 573 to 928 s each on 32 vCPUs (AMD EPYC).", "r²SCAN+rVV10 single point of a slab, in VASP, 4 runs (28 atoms): 882 to 3,820 s each on 32 vCPUs (AMD EPYC, Intel Xeon).", "r²SCAN+rVV10 single point of a partly opened cut, in VASP, 2 runs (28 atoms): 987 to 1,178 s each on 32 vCPUs (AMD EPYC).", "r²SCAN relaxation of the crystal with its guest, in VASP (28 atoms): 870 s on 32 vCPUs (AMD EPYC)."]}